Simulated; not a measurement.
{"property": "segregation of a dopant, solute or vacancy to a planar fault", "host": "Cu", "host_structure": "fcc", "fault": "top of the slip by 1/6[1 1 -2] on (1 1 1)", "guest": "Nb on a site of Cu", "series": ["Guests on sites of Cu at the top of the slip by 1/6[1 1 -2] on (1 1 1) in fcc Cu"], "definition": "A segregation energy is that of the cell with the guest at a site, less that with it at the reference, 11.4 Å from the fault's middle. A negative one means that the fault binds the guest. The crystal has slipped by 0.53 of the vector, where its energy is highest, so a negative one lowers the barrier to slip.", "method": "r²SCAN, with plane waves and PAW, in a fixed periodic cell of 132 sites, in which the faults lie 23 Å apart and the guest 8.8 Å from its images. The learned potential PET-MAD, which knows no charge, relaxed 15 starts, with the guest or its neighbours pushed off each site. r²SCAN relaxed every atom, from each ideal site, keeping each start's symmetry, with each atomic plane's centre held sideways. The plane waves faded out smoothly about a cutoff of 450 eV, with Gaussian smearing of 0.2 eV, and energies are taken to zero width. It was relaxed on 4×4×1 k-points, and its energy is on 7×7×2. The DFT code's search for lower electronic states ran on each final structure, on the coarser mesh, and included magnetic ones. PBEsol and RPBE repeated the main sites as single points on r²SCAN's structures, at 360 and 360 eV. The structures were scaled by 0.997 for PBEsol and 1.027 for RPBE, which brings the pure host to that functional's own volume. There is no spin–orbit coupling, and no vibration or temperature. Neighbours are listed out to 3.08 Å, or to 1.22 times the nearest one's distance if that is more.", "known_errors": "These segregation energies haven't been checked against measurements. Wider or longer cells, or denser k-meshes, moved the energies of ten substitutional solutes in nonmagnetic elemental metals by 0.005 eV (5%) on average, and at most by 0.02. Larger cells weren't tried in compounds. A search with three times the starts and no symmetry changed one of 13 cases drawn at random, none of them an interstitial, by over 0.01 eV. That was Ni in TiN, by 0.06, which can leave its site in several directions. A metal's expansion is an estimate, corrected by the finer mesh's stress and a guessed stiffness, and can differ by 0.05 Å from its relaxed structure's.", "segregation_energy_on_the_site_nearest_the_fault's_middle_eV": {"r2SCAN": -0.057, "PBEsol": -0.062, "RPBE": -0.036}, "agreement": "The methods agree on the sign. They span 0.026, or 50% of their mean size.", "sites": [{"height_ang": -1.06, "segregation_energy_eV": {"r2SCAN": -0.057, "PBEsol": -0.062, "RPBE": -0.036}, "r2SCAN": {"without_the_guest": {"neighbours_ang": "2 Cu at 2.471, 9 Cu at 2.529, 1 Cu at 3.018, 1 Cu at 3.081", "bader_charge_e": 0.0}, "neighbours_ang": "2 Cu at 2.552, 2 Cu at 2.575, 2 Cu at 2.591, 2 Cu at 2.610, 2 Cu at 2.624, 1 Cu at 2.636, 1 Cu at 2.972, 1 Cu at 3.000", "move_off_the_site_ang": 0.05, "bader_charge_e": 1.11, "segregation_on_the_coarser_mesh_eV": -0.051}}, {"height_ang": -3.13, "segregation_energy_eV": {"r2SCAN": -0.017, "PBEsol": -0.018, "RPBE": -0.009}, "r2SCAN": {"without_the_guest": {"neighbours_ang": "12 Cu at 2.529", "bader_charge_e": 0.0}, "neighbours_ang": "6 Cu at 2.587, 2 Cu at 2.598, 4 Cu at 2.609", "move_off_the_site_ang": 0.02, "bader_charge_e": 1.11, "segregation_on_the_coarser_mesh_eV": -0.019}}, {"height_ang": -5.19, "segregation_energy_eV": {"r2SCAN": -0.006}, "r2SCAN": {"without_the_guest": {"neighbours_ang": "12 Cu at 2.528", "bader_charge_e": 0.0}, "neighbours_ang": "6 Cu at 2.587, 6 Cu at 2.602", "move_off_the_site_ang": 0.0, "bader_charge_e": 1.1, "segregation_on_the_coarser_mesh_eV": 0.01}}, {"height_ang": -9.32, "segregation_energy_eV": {"r2SCAN": -0.002}, "r2SCAN": {"without_the_guest": {"neighbours_ang": "12 Cu at 2.528", "bader_charge_e": 0.0}, "neighbours_ang": "6 Cu at 2.588, 6 Cu at 2.601", "move_off_the_site_ang": 0.0, "bader_charge_e": 1.1, "segregation_on_the_coarser_mesh_eV": 0.001}}, {"height_ang": -11.39, "role": "the reference", "stands_at_eV": 0.0, "r2SCAN": {"without_the_guest": {"neighbours_ang": "12 Cu at 2.528", "bader_charge_e": 0.0}, "neighbours_ang": "6 Cu at 2.587, 6 Cu at 2.602", "move_off_the_site_ang": 0.0, "bader_charge_e": 1.1}}], "change_in_the_fault's_energy_for_each_percent_of_those_sites_mJ_per_m2": {"about": "It's an estimate for dilute guests spread at random, with no segregation. One part sums the energies on the 6 atomic planes of Cu nearest the fault, and is uncertain by about 0.9, from the reference alone. The other is from the fault's own stress, as each per cent changes the lattice by +0.238%, taken as alike along all axes.", "r2SCAN": -2.6, "its_parts": {"from_the_sites": -4.6, "from_the_lattice": 2.0}}, "relaxation_volume_at_the_reference_from_the_cell's_pressure_r2SCAN_ang3": 8.2, "clean_fault_r2SCAN": {"energy_mJ_per_m2": 187, "expansion_along_the_normal_ang": 0.06, "volume_for_each_site_ang3": 11.46}, "perfect_crystal_r2SCAN": {"space_group": "Fm-3m (225)", "unstrained_cell_to_which_the_indices_refer": {"a_ang": 3.576, "b_ang": 3.576, "c_ang": 3.576, "alpha": 90.0, "beta": 90.0, "gamma": 90.0}, "bulk_modulus_at_fixed_shape_and_sites_GPa": 162}, "structures_r2SCAN": {"about": "The atoms are those nearest the guest, in Å from it, with z along the fault's normal.", "cell_ang": [[7.585, -4.379, 0.0], [0.0, 8.759, 0.0], [-0.594, -0.343, 22.775]], "at_a_height_of_-1.06_ang": ["Nb 0.000 0.000 0.000", "Cu -0.635 1.154 2.185", "Cu 0.682 -1.127 2.185", "Cu 1.284 -2.231 -0.025", "Cu -1.290 2.228 -0.025", "Cu 1.284 2.249 -0.069", "Cu 2.590 -0.012 -0.069", "Cu -1.324 -2.248 -0.062", "Cu -2.609 -0.023 -0.062", "Cu -0.013 1.483 -2.165", "Cu 1.278 -0.753 -2.165", "Cu -1.299 -0.750 -2.167", "Cu -1.850 -1.068 2.066", "Cu 1.895 1.094 2.052", "Cu 2.502 1.445 -2.127", "Cu -0.009 -2.906 -2.113", "Cu -2.521 1.445 -2.113", "Cu -0.591 -3.264 2.082", "Cu -3.122 1.120 2.082", "Cu 3.182 -1.084 2.081", "Cu 0.652 3.297 2.081", "Cu -0.610 -0.352 4.178", "Cu 3.770 2.177 -0.058", "Cu -1.882 3.327 2.097", "Cu 1.940 -3.293 2.097", "Cu -0.012 4.381 -0.050", "Cu 3.788 -2.201 -0.050", "Cu -1.269 3.658 -2.126", "Cu 2.534 -2.928 -2.126", "Cu 3.798 -0.749 -2.136"], "at_the_reference": ["Nb 0.000 0.000 0.000", "Cu 1.293 2.241 0.000", "Cu 2.587 0.000 0.000", "Cu -1.293 -2.241 0.000", "Cu -2.587 0.000 0.000", "Cu 1.294 -2.241 0.000", "Cu -1.294 2.241 0.000", "Cu -1.296 -0.748 -2.127", "Cu 1.296 0.748 2.127", "Cu -1.297 0.749 2.127", "Cu 0.000 1.498 -2.127", "Cu 0.000 -1.498 2.127", "Cu 1.297 -0.749 -2.127", "Cu -2.515 -1.452 2.069", "Cu 2.515 1.452 -2.069", "Cu 2.515 -1.452 2.070", "Cu 0.000 -2.904 -2.070", "Cu 0.000 2.904 2.070", "Cu -2.515 1.452 -2.070", "Cu 3.793 2.190 0.000", "Cu 0.000 4.379 0.000", "Cu 3.793 -2.190 0.000", "Cu 3.807 -0.740 -2.080", "Cu -2.544 2.927 2.080", "Cu -1.262 3.667 -2.080", "Cu -1.263 -3.667 2.080", "Cu 1.263 3.667 -2.080", "Cu 1.262 -3.667 2.080", "Cu 2.544 -2.927 -2.080", "Cu -3.807 0.740 2.080"]}, "run_times": ["r²SCAN relaxation of the perfect crystal, in the DFT code (1 atoms): 12 s on 8 vCPUs (AMD EPYC).", "r²SCAN single points of the perfect crystal, in the DFT code (11 atoms): 170 s on 8 vCPUs (AMD EPYC).", "r²SCAN relaxations and single points along a slip, in the DFT code, 2 runs (11 atoms): 108 to 1,056 s each on 16 vCPUs (AMD EPYC).", "a search of a guest's sites and forms on the learned potential PET-MAD (132 atoms): 47 s on 16 vCPUs (Intel Xeon).", "r²SCAN runs of the wide cell without a guest, in the DFT code, 2 runs (132 atoms): 126 to 477 s each on 16 vCPUs (AMD EPYC).", "r²SCAN relaxation and single point of a guest at one site, in the DFT code, 5 runs (132 atoms): 1,029 to 1,264 s each on 16 vCPUs (AMD EPYC).", "PBEsol search for the perfect crystal's volume, in the DFT code (1 atoms): 4 s on 8 vCPUs (AMD EPYC).", "PBEsol single points on r²SCAN's structures, in the DFT code, 3 runs (132 atoms): 417 to 545 s each on 16 vCPUs (AMD EPYC).", "RPBE search for the perfect crystal's volume, in the DFT code (1 atoms): 6 s on 8 vCPUs (AMD EPYC).", "RPBE single points on r²SCAN's structures, in the DFT code, 3 runs (132 atoms): 403 to 455 s each on 16 vCPUs (AMD EPYC)."]}